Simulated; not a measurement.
{"property": "segregation of a dopant, solute or vacancy to a planar fault", "host": "AlN", "host_structure": "wurtzite", "fault": "I1 stacking fault on (0 0 0 1)", "guest": "Y on a site of Al, neutral", "series": ["Guests on sites of Al at the I1 stacking fault on (0 0 0 1) in wurtzite AlN"], "definition": "A segregation energy is that of the cell with the guest at a site, less that with it at the reference, 13.4 Å from the fault's middle. A negative one means that the fault binds the guest. The record is for this charge alone, which needn't be the stable one.", "method": "r²SCAN, with plane waves and PAW, in a fixed periodic cell of 264 sites, in which the faults lie 27 Å apart and the guest 10.8 Å from its images. The learned potential PET-MAD, which knows no charge, relaxed 24 starts, with the guest or its neighbours pushed off each site. r²SCAN relaxed every atom, from each ideal site, shaken and without symmetry. The plane waves faded out smoothly about a cutoff of 510 eV, with Gaussian smearing of 0.01 eV, and energies are taken to zero width. The k-mesh was 2×2×1, shifted off Γ. The DFT code's search for lower electronic states ran on each final structure, and included magnetic ones. HSE06 and PBEsol repeated the main sites as single points on r²SCAN's structures, at 480 and 480 eV. The structures were scaled by 1.002 for PBEsol, which brings the pure host to that functional's own volume. There is no spin–orbit coupling, and no vibration or temperature. Neighbours are listed out to 2.30 Å, or to 1.22 times the nearest one's distance if that is more.", "known_errors": "No segregation energy has been checked against a measurement. Wider or longer cells moved ten guests' energies by 0.003 eV (3%) on average, and at most by 0.019. A search with about three times the starts, and harder shakes, changed one of 32 cases drawn at random by over 0.01 eV: an interstitial H, by 0.08. None of those guests had a lone pair.", "segregation_energy_on_the_site_nearest_the_fault's_middle_eV": {"r2SCAN": -0.089, "HSE06": -0.087, "PBEsol": -0.081}, "sites": [{"height_ang": -0.96, "segregation_energy_eV": {"r2SCAN": -0.089, "HSE06": -0.087, "PBEsol": -0.081}, "r2SCAN": {"without_the_guest": {"stacking": "cubic", "neighbours_ang": "3 N at 1.889, 1 N at 1.911", "bader_charge_e": 2.5}, "neighbours_ang": "3 N at 2.158, 1 N at 2.215", "move_off_the_site_ang": 0.05, "bader_charge_e": 1.96, "gap_on_a_mesh_that_misses_the_band_edges_eV": 4.92}}, {"height_ang": 1.55, "segregation_energy_eV": {"r2SCAN": 0.155, "HSE06": 0.149, "PBEsol": 0.143}, "r2SCAN": {"without_the_guest": {"stacking": "hexagonal", "neighbours_ang": "3 N at 1.893, 1 N at 1.898", "bader_charge_e": 2.5}, "neighbours_ang": "3 N at 2.158, 1 N at 2.187", "move_off_the_site_ang": 0.03, "bader_charge_e": 1.96, "gap_on_a_mesh_that_misses_the_band_edges_eV": 5.12}}, {"height_ang": -3.45, "segregation_energy_eV": {"r2SCAN": 0.033}, "r2SCAN": {"without_the_guest": {"stacking": "hexagonal", "neighbours_ang": "3 N at 1.889, 1 N at 1.899", "bader_charge_e": 2.5}, "neighbours_ang": "3 N at 2.158, 1 N at 2.197", "move_off_the_site_ang": 0.08, "bader_charge_e": 1.97, "gap_on_a_mesh_that_misses_the_band_edges_eV": 5.02}}, {"height_ang": 4.04, "segregation_energy_eV": {"r2SCAN": 0.01}, "r2SCAN": {"without_the_guest": {"stacking": "hexagonal", "neighbours_ang": "3 N at 1.889, 1 N at 1.898", "bader_charge_e": 2.5}, "neighbours_ang": "3 N at 2.158, 1 N at 2.201", "move_off_the_site_ang": 0.06, "bader_charge_e": 1.97, "gap_on_a_mesh_that_misses_the_band_edges_eV": 5.18}}, {"height_ang": 11.52, "segregation_energy_eV": {"r2SCAN": 0.0}, "r2SCAN": {"without_the_guest": {"stacking": "hexagonal", "neighbours_ang": "3 N at 1.889, 1 N at 1.898", "bader_charge_e": 2.5}, "neighbours_ang": "3 N at 2.158, 1 N at 2.201", "move_off_the_site_ang": 0.07, "bader_charge_e": 1.97, "gap_on_a_mesh_that_misses_the_band_edges_eV": 5.24}}, {"height_ang": -13.41, "role": "the reference", "stands_at_eV": 0.0, "r2SCAN": {"without_the_guest": {"stacking": "hexagonal", "neighbours_ang": "3 N at 1.889, 1 N at 1.898", "bader_charge_e": 2.5}, "neighbours_ang": "3 N at 2.158, 1 N at 2.202", "move_off_the_site_ang": 0.07, "bader_charge_e": 1.97, "gap_on_a_mesh_that_misses_the_band_edges_eV": 5.23}}], "change_in_the_fault's_energy_for_each_percent_of_those_sites_mJ_per_m2": {"about": "It's an estimate for dilute guests spread at random, with no segregation. One part sums the energies on the 4 atomic planes of Al nearest the fault, and is uncertain by about 0.4, from the reference alone. The other is from the fault's own stress, as each per cent changes the lattice by +0.204%, taken as alike along all axes.", "r2SCAN": 5.1, "its_parts": {"from_the_sites": 2.1}}, "relaxation_volume_at_the_reference_from_the_cell's_pressure_r2SCAN_ang3": 12.8, "clean_fault_r2SCAN": {"energy_mJ_per_m2": 105, "expansion_along_the_normal_ang": 0.036, "volume_for_each_site_ang3": 10.42}, "perfect_crystal_r2SCAN": {"space_group": "P6_3mc (186)", "unstrained_cell_to_which_the_indices_refer": {"a_ang": 3.107, "b_ang": 3.107, "c_ang": 4.979, "alpha": 90.0, "beta": 90.0, "gamma": 120.0}, "bulk_modulus_at_fixed_shape_and_sites_GPa": 211, "unstrained_gap_eV": 4.91}, "structures_r2SCAN": {"about": "The atoms are those nearest the guest, in Å from it, with z along the fault's normal.", "cell_ang": [[9.321, -5.382, 0.0], [0.0, 10.763, 0.0], [-1.554, 0.897, 27.42]], "at_a_height_of_-0.96_ang": ["Y 0.000 0.000 0.000", "N 0.000 2.063 -0.633", "N -1.787 -1.032 -0.633", "N 1.787 -1.032 -0.633", "N 0.000 0.000 2.215", "N 0.000 0.000 -2.954", "Al 0.000 1.867 -2.489", "Al -1.617 -0.934 -2.489", "Al 1.617 -0.934 -2.489", "Al 1.575 2.762 0.042", "Al 3.180 -0.017 0.042", "Al -1.605 -2.745 0.042", "Al 1.605 -2.745 0.042", "Al -3.180 -0.017 0.042", "Al -1.575 2.762 0.042", "Al -1.577 0.910 2.631", "Al 1.577 0.910 2.631", "Al 0.000 -1.821 2.631"], "at_the_reference": ["Y 0.000 0.000 0.000", "N 1.789 1.033 -0.625", "N 0.000 -2.065 -0.625", "N -1.789 1.033 -0.625", "N 0.000 0.000 2.202", "N 0.000 0.000 -2.942", "Al 1.617 0.934 -2.477", "Al 0.000 -1.868 -2.477", "Al -1.617 0.934 -2.477", "Al 1.610 2.741 0.057", "Al 3.178 0.024 0.057", "Al -1.568 -2.764 0.057", "Al 1.568 -2.764 0.057", "Al -3.178 0.024 0.057", "Al -1.610 2.741 0.057", "Al 1.576 0.910 2.625", "Al 0.000 -1.820 2.624", "Al -1.577 0.910 2.625"]}, "run_times": ["r²SCAN relaxation of the perfect crystal, in the DFT code (4 atoms): 10 s on 8 vCPUs (AMD EPYC).", "r²SCAN relaxation of a fault, with single points of it and of the perfect crystal, in the DFT code (22 atoms): 43 s on 16 vCPUs (AMD EPYC).", "a search of a guest's sites and forms on the learned potential PET-MAD (264 atoms): 181 s on 16 vCPUs (AMD EPYC).", "r²SCAN runs of the wide cell without a guest, in the DFT code, 2 runs (264 atoms): 24 to 72 s each on 16 vCPUs (AMD EPYC, Intel Xeon).", "r²SCAN relaxation and single point of a guest at one site, in the DFT code, 6 runs (264 atoms): 286 to 529 s each on 16 vCPUs (AMD EPYC, AMD EPYC 9R45, Intel Xeon).", "HSE06 single points on r²SCAN's structures, in the DFT code (264 atoms): 2,462 s on 32 vCPUs (AMD EPYC 9755).", "PBEsol search for the perfect crystal's volume, in the DFT code (4 atoms): 4 s on 8 vCPUs (AMD EPYC).", "PBEsol single points on r²SCAN's structures, in the DFT code, 3 runs (264 atoms): 94 to 96 s each on 16 vCPUs (AMD EPYC)."]}